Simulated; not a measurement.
{"formula": "Y3Sc3IrSi2", "space_group": "P-62m", "property": "magnetic ordering temperature, exchange couplings and magnons", "method": {"name": "r²SCAN linear response, with a classical Monte Carlo", "program": "The DFT code and UppASD 6.0.2"}, "notes": ["The spins are turned slightly, with all the electrons free to relax, and the energy is mapped on E = −Σ J e·e over pairs of unit vectors, so a positive J favours parallel spins.", "The model leaves out anisotropy, which can hold a collinear order against a small gain.", "The Curie–Weiss temperature is much rougher than an ordering temperature, and can have the wrong sign where couplings compete.", "A coupling's neighbours are the number of such pairs that an atom of its first site has, on average.", "The values leave out spin–orbit coupling."], "caution": "Some of these results are doubtful; see the notes after them.", "values": {"curie_temperature_K": null, "mean_field_temperature_K": 77, "curie_weiss_temperature_K": 72, "model_keeps_the_order": false, "magnon_bandwidth_meV": null, "mean_spins_with_what_they_induce_μB": {"Y": 0.22, "Sc": 0.23}, "chief_couplings": [{"pair": "Sc–Sc", "distance_Å": 3.13, "neighbours": 2, "J_meV": 1.24}, {"pair": "Y–Sc", "distance_Å": 3.34, "neighbours": 2, "J_meV": 2.39}, {"pair": "Y–Sc", "distance_Å": 3.41, "neighbours": 4, "J_meV": 2.28}, {"pair": "Y–Sc", "distance_Å": 5.32, "neighbours": 2, "J_meV": -1.17}, {"pair": "Y–Y", "distance_Å": 3.91, "neighbours": 4, "J_meV": 1.48}, {"pair": "Y–Y", "distance_Å": 4.2, "neighbours": 2, "J_meV": 2.7}, {"pair": "Y–Y", "distance_Å": 5.33, "neighbours": 2, "J_meV": -2.61}]}, "structure": {"cell": {"a": 7.475, "c": 4.204}, "sites": [["Y", "3f", 0.4118, 0, 0], ["Sc", "3g", 0.7584, 0, 0.5], ["Ir", "1a", 0, 0, 0], ["Si", "2d", "1/3", "2/3", 0.5]], "relaxed_in": "r²SCAN", "starting_structure": "a guess, made by putting other elements into another crystal's structure, and relaxing or resizing it with learned potentials"}, "ground_state": {"method": "r²SCAN", "program": "dft", "energy_above_hull_meV_per_atom": 0, "magnetic_order": "ferromagnetic"}, "notes_on_the_results": {"notes": ["No d or f shell in it has a moment of over 0.25 μB, so the model takes the atoms with the largest moments for its spins. Such moments needn't act as rigid spins, so its temperatures may be far off.", "In this calculation it is a metal.", "All of one atom's couplings add up to: Y +19.6, Sc +17.8 meV. The model fades them out between 12 and 24 Å, and each sum is of the faded ones, though the chief couplings are given whole.", "Cooled in UppASD, the model ends in a spiral or canted state, 0.03 meV per spin below this order. That gain is 0.3% of the cooled state's energy. In that state the Y–Sc pairs at 3.41 Å that are parallel in this order have a mean cosine of +0.89, and the Y–Y pairs at 5.33 Å that are parallel in this order have a mean cosine of +0.63.", "In a classical Monte Carlo (UppASD) the cooled state orders at 39 K, against 77 K in mean field. Since that state isn't the collinear order that was calculated, only the mean-field figure, which is nearly the same for both, is given as a value. Moments this small change their size as they turn, which the model leaves out, so the temperatures may be wrong by a factor of two or more.", "The response is on a k-mesh of 588 points, with a smearing of 0.1 eV.", "A metal's distant couplings converge slowly. In our test on 142 metals of up to 16 atoms, by the force theorem, a k-mesh 1.5 times as fine, with the couplings faded out by 36 Å, changed the mean-field temperature by a median 1%. It changed those stiffnesses and magnon speeds that we would give as values by a median 3%, and one in ten by over 14%, and it reversed the order's stability against small turns in 9 of the metals.", "The remaining notes are on the crystal's structure and ground state.", "DFT often gives a metal weak moments that the real one lacks, so this one's may not be real."]}, "run_times": {"this_property": ["r²SCAN single point (9 atoms, 112 k-points, spin-polarised, light settings): 16 s on 4 vCPUs (AMD EPYC).", "r²SCAN single point with exchange couplings (9 atoms, 588 k-points, spin-polarised): 15 min on 60 vCPUs (Intel Xeon).", "UppASD, classical Heisenberg Monte Carlo temperature scan with the model's ground state (6 spins and 5,166 couplings per cell, supercells of some thousands of spins): 7.0 min on 4 vCPUs (AMD EPYC).", "Together these used 15 vCPU-hours."]}}